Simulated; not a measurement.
{"formula": "FrCa(CO3)F", "space_group": "P-62m", "property": "effective masses", "method": {"name": "r²SCAN without spin–orbit coupling or phonons, as the bare bands' conductivity masses, averaged over each edge's carriers at 300 K", "program": "The DFT code and BoltzTraP2 26.3.1"}, "notes": ["A carrier's mass is the harmonic mean over directions.", "The distance to the next band is the least at one k-point, among the states within 0.1 eV of the edge.", "A density-of-states mass gives the effective density of states at 300 K, and can lie under the conductivity mass where a band isn't parabolic.", "The remaining notes are on the crystal's structure and ground state.", "Nearly all the compounds of Fr from which the hull is built are copies of like elements' compounds, so a missing competing phase is likelier than usual.", "The gap in r²SCAN is typically 20 to 30% too narrow, by our tests."], "caution": "Some of these results are doubtful; see the notes after them.", "values": {"electron_mass_mₑ": 0.5, "electron_masses_by_direction_mₑ": {"in the ab plane": 0.46, "along c": 0.58}, "electron_density_of_states_mass_mₑ": 0.49, "effective_density_of_conduction_states_at_300_K_per_cm3": 8.7e+18, "conduction_bottom_at": "Γ", "distance_to_the_next_conduction_band_eV": 0.63, "hole_mass_mₑ": 7.8, "hole_masses_by_direction_mₑ": {"in the ab plane": 6.3, "along c": 14}, "hole_density_of_states_mass_mₑ": 6.0, "effective_density_of_valence_states_at_300_K_per_cm3": 3.7e+20, "valence_top_at": "Γ", "distance_to_the_next_valence_band_eV": 0.67}, "structure": {"cell": {"a": 9.347, "c": 4.615}, "sites": [["Fr", "3f", 0.2792, 0, 0], ["Ca", "3g", 0.6143, 0, 0.5], ["C", "1b", 0, 0, 0.5], ["C", "2d", "1/3", "2/3", 0.5], ["O", "3g", 0.8622, 0, 0.5], ["O", "6k", 0.2074, 0.5196, 0.5], ["F", "3f", 0.6156, 0, 0]], "relaxed_in": "r²SCAN", "starting_structure": "a guess, made by putting other elements into another crystal's structure, with its cell estimated from like compounds, by learned potentials and a fit to DFT's volumes"}, "ground_state": {"method": "r²SCAN", "program": "dft", "energy_above_hull_meV_per_atom": 0, "magnetic_order": "none"}, "notes_on_the_results": {"on_the_method": {"known_error": "We have no test on bands as narrow as its holes', whose masses depend strongly on the functional, and whose real carriers often hop as small polarons, while in our tests the electrons' masses of 12 semiconductors were 8% off HSE06's."}}, "run_times": {"this_property": ["r²SCAN single point with band energies (21 atoms, 45 k-points, bands at 25 k-points): 62 s on 4 vCPUs (Intel Xeon).", "r²SCAN single point with band energies, 4 runs (21 atoms, 45 k-points): from 20 s (bands at 53 k-points) to 3.1 min (bands at 320 k-points) on 16 vCPUs, summing to 6.8 min.", "BoltzTraP2, band interpolation and Boltzmann transport (21 atoms, 2 bands, 99 irreducible k-points): 2 s on 4 vCPUs (Intel Xeon).", "Together these used 1.9 vCPU-hours."]}}